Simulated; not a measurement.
{"series": "Adsorption of OHx on fluorinated anatase TiO₂(001), with 4.7 terminal F per nm²", "what_changes": "the number of H", "about": "These values are gathered from the members' own records, and the series may have further members that aren't given here. A pair of members is compared in the methods that have both. The methods disagree on it if two put it in opposite orders, each by more than any stated margin, and it's otherwise too close to tell if one is within that margin. Signs are counted likewise. A percentage is null where the mean size is within the margin. Agreement between methods doesn't show that they're right.", "quantities": [{"quantity": "adsorption energy, in eV", "methods_and_checks": ["Plane-wave PAW DFT, with one adsorbate in a periodic slab's cell. A learned potential proposed the poses, r²SCAN+rVV10 relaxed the best, and the other functionals took its lowest structure, which they relaxed again on metals and left as it was elsewhere, so another form may be lower in them. Each value is for the lowest structure found in which the adsorbate stays whole, counted from the clean slab and the free adsorbate, and is negative for binding. A member that reacted in every start, or in effect in its lowest structure, is missing. Reactions weren't searched for and no barrier was calculated, so a member with no remark on a lower product may be only metastable too. Members can also differ in their cell, as each one's coverage shows, and unlike surfaces in their slab's thickness and in how fully they're ended."], "members": [{"member": "O", "note": "0.8 per nm²; O bonded to the surface's Ti at 1.85 Å; its class is unchecked against measurements", "r²SCAN+rVV10": -2.03, "rev-vdW-DF2": -2.32, "RPBE-D3": -1.86, "HSE06-D3": -1.68, "ωB97M-V": -1.82}, {"member": "OH", "note": "0.8 per nm²; O bonded to the surface's Ti at 1.77 Å, hydrogen-bonded; its class is unchecked against measurements", "r²SCAN+rVV10": -1.06, "rev-vdW-DF2": -1.05, "RPBE-D3": -0.74, "HSE06-D3": -0.69, "ωB97M-V": -0.86}, {"member": "H2O", "note": "0.8 per nm²; O bonded to the surface's Ti at 2.13 Å, hydrogen-bonded; its class is unchecked against measurements", "r²SCAN+rVV10": -1.04, "rev-vdW-DF2": -0.83, "RPBE-D3": -0.66, "HSE06-D3": -0.78, "ωB97M-V": -0.96}], "agreement": {"margin": 0.05, "all methods": {"on_each_member's_sign": {"agree": 3, "disagree": 0}, "on_each_pair's_order": {"agree": 2, "disagree": 1}}, "rev-vdW-DF2 against r²SCAN+rVV10": {"on_each_member's_sign": {"agree": 3, "disagree": 0}, "on_each_pair's_order": {"agree": 2, "disagree": 0, "too_close_to_tell": 1}, "mean_difference": -0.0233, "mean_absolute_difference_as_percent_of_the_mean_size": 12.3, "mean_absolute_difference_in_changes_between_members_as_percent_of_their_mean_size": 50.5}, "RPBE-D3 against r²SCAN+rVV10": {"on_each_member's_sign": {"agree": 3, "disagree": 0}, "on_each_pair's_order": {"agree": 2, "disagree": 0, "too_close_to_tell": 1}, "mean_difference": 0.29, "mean_absolute_difference_as_percent_of_the_mean_size": 21.1, "mean_absolute_difference_in_changes_between_members_as_percent_of_their_mean_size": 21.2}, "HSE06-D3 against r²SCAN+rVV10": {"on_each_member's_sign": {"agree": 3, "disagree": 0}, "on_each_pair's_order": {"agree": 2, "disagree": 0, "too_close_to_tell": 1}, "mean_difference": 0.327, "mean_absolute_difference_as_percent_of_the_mean_size": 23.7, "mean_absolute_difference_in_changes_between_members_as_percent_of_their_mean_size": 11.1}, "ωB97M-V against r²SCAN+rVV10": {"on_each_member's_sign": {"agree": 3, "disagree": 0}, "on_each_pair's_order": {"agree": 2, "disagree": 0, "too_close_to_tell": 1}, "mean_difference": 0.163, "mean_absolute_difference_as_percent_of_the_mean_size": 11.9, "mean_absolute_difference_in_changes_between_members_as_percent_of_their_mean_size": 13.1}}}]}